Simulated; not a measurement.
{"formula": "GaCr3S5", "space_group": "P1", "property": "orbital make-up of the electronic states", "method": {"name": "r²SCAN, with Löwdin's projections of the states", "program": "our DFT code", "known_error": "In our tests on 61 crystals, our DFT code and VASP agreed within 0.05 eV on a centre and 1 point on a share nine times in ten, but another choice of orbitals often changes a share by 10 to 60% of itself, and typically moves a centre by 0.1 eV, or by 0.3 for an early metal's d and 0.7 for a metal's p."}, "notes": ["Our DFT code projects the states on free atoms' orbitals, made orthogonal by Löwdin's method, and our own script averages over energy, so counts and shares are approximate.", "A shell's centre is the mean energy of the middle 80% of its filled states, over all its element's atoms, and its marks are the means around their 10% and 90% points. Its count includes its share of the bonds, so a formally empty shell has one too.", "Energies are from the valence-band top, and states are counted down to −17 eV. A shell may have gaps between its marks, so its centre is a mean and needn't be a level. Weight in a distant band can pull a mark far out, and the centre too.", "The shares of the highest filled and the lowest empty state are means over any states that are degenerate with them. Those within 0.3 eV can differ, since a flatter band nearby can outweigh that state.", "The rest of the states lies in shells that aren't named, such as most elements' outer s, or in no orbital, as between the atoms. Most metals' empty p shells aren't projected on, so their neighbours' counts and shares take in part of that weight.", "The remaining notes are on the crystal's structure and ground state.", "r²SCAN can choose the wrong magnetic order, or give one to a crystal that really has none."], "caution": "The crystal's structure or ground state is in some doubt; see the notes after the results.", "structure": {"cell": {"a": 3.474, "b": 9.839, "c": 10.857, "alpha": 106.14, "beta": 99.16, "gamma": 99.99}, "sites": [["Ga", "1a", 0, 0, 0], ["Ga", "1a", 0.4084, 0.3085, 0.4071], ["Cr", "1a", 0.1941, 0.6491, 0.2005], ["Cr", "1a", 0.4588, 0.3972, 0.9849], ["Cr", "1a", 0.4752, 0.5945, 0.8162], ["Cr", "1a", 0.6972, 0.1546, 0.7037], ["Cr", "1a", 0.9197, 0.7141, 0.5892], ["Cr", "1a", 0.9408, 0.9109, 0.4319], ["S", "1a", 0.0227, 0.3842, 0.1261], ["S", "1a", 0.0582, 0.7634, 0.8207], ["S", "1a", 0.1255, 0.1662, 0.551], ["S", "1a", 0.2696, 0.1454, 0.8565], ["S", "1a", 0.3363, 0.5445, 0.5843], ["S", "1a", 0.3688, 0.9131, 0.2858], ["S", "1a", 0.5152, 0.8942, 0.5973], ["S", "1a", 0.6225, 0.6559, 0.0517], ["S", "1a", 0.7713, 0.6516, 0.3526], ["S", "1a", 0.8818, 0.4141, 0.8143]], "relaxed_in": "r²SCAN", "starting_structure": "a guess, made by putting other elements into another crystal's structure, and relaxing or resizing it with learned potentials"}, "values": {"filled_shells": {"Ga 4s": {"electrons_per_atom": 1.8, "centre_eV": -3.89, "lower_mark_eV": -6.8, "upper_mark_eV": -1.0}, "Ga 4p": {"electrons_per_atom": 1.1, "centre_eV": null, "lower_mark_eV": null, "upper_mark_eV": -1.0}, "Cr 3d": {"electrons_per_atom": 4.7, "centre_eV": -2.46, "lower_mark_eV": -5.8, "upper_mark_eV": -0.8}, "S 3p": {"electrons_per_atom": 4.6, "centre_eV": -3.32, "lower_mark_eV": -5.6, "upper_mark_eV": -1.1}}, "shares_within_0.3_eV_of_the_valence_band_top_percent": {"S 3p": 56, "Cr 3d": 34, "Ga 4s": 5, "Ga 4p": 3, "the rest": 3}, "shares_within_0.3_eV_of_the_conduction_band_bottom_percent": {"Cr 3d": 59, "S 3p": 20, "Ga 4p": 11, "Ga 4s": 1, "the rest": 10}, "shares_of_the_highest_filled_state_percent": {"S 3p": 57, "Cr 3d": 34, "Ga 4s": 5, "Ga 4p": 2, "the rest": 2}, "shares_of_the_lowest_empty_state_percent": {"Cr 3d": 56, "Ga 4p": 18, "S 3p": 15, "Ga 4s": 1, "the rest": 10}, "other_spins_edge_below_the_valence_band_top_eV": 0.15, "other_spins_edge_above_the_conduction_band_bottom_eV": 0.19, "top_and_bottom_have_opposite_spins": false}, "ground_state": {"method": "r²SCAN", "program": "our DFT code", "energy_above_hull_meV_per_atom": 80, "magnetic_order": "ferrimagnetic", "kind_of_order_is_decided_in_this_method": false}, "notes_on_the_results": {"notes": ["Part of Ga 4p lies far down, among the s bands, which pull its lower mark down to −13.2 eV, and can pull its centre too, which comes out at −4.45 eV, so neither is given as a value.", "The remaining notes are on the crystal's structure and ground state.", "The crystal's relaxation began in space group C2/m with 18 atoms in the primitive cell, and didn't keep that symmetry.", "The magnetic order is undecided, since the order that was lowest in rougher runs has no final run on this structure.", "The pattern of the opposed spins is in doubt, since the order that was lowest in rougher runs seems to lack a change of structure by which the ground state gained.", "Without a U, the gap in r²SCAN of a compound with moments on an open d shell can be several times too narrow."]}, "run_times": {"this_property": ["Our DFT code, r²SCAN single point with density of states (36 atoms, 60 k-points, 288-point k-mesh for the density of states, spin-polarised): 15 min on 16 vCPUs (AMD EPYC)."]}}